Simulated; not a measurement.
{"formula": "Th2OsI2", "space_group": "R-3m", "property": "Bader charges", "method": {"name": "r²SCAN+rVV10, with Bader's analysis of the density", "program": "our DFT code", "known_error": "In our tests on over 100 crystals, our DFT code's and VASP's mean charges of an element differed by 0.01 e in the median, and by about 0.3 e at most, in perchlorates, where our DFT code's match a calculation with all the electrons."}, "notes": ["A Bader charge is not an oxidation state: in a salt it's usually smaller, and in an alloy it also counts how the atoms share the space.", "Our own script averages the atoms' charges, and gives any maximum of the density on a bond between two like atoms of a non-metal or metalloid to those atoms.", "Electrons between the atoms, as in an electride, count as an atom's unless the density has a maximum there.", "The values leave out spin–orbit coupling."], "structure": {"cell": {"a": 4.162, "c": 33.28}, "sites": [["Th", "6c", 0, 0, 0.3791], ["Os", "3a", 0, 0, 0], ["I", "6c", 0, 0, 0.2177]], "relaxed_in": "r²SCAN+rVV10", "starting_structure": "a guess, made by putting other elements into a known structure and scaling its cell"}, "values": {"mean_charges_e": {"Th": 1.73, "Os": -2.16, "I": -0.65}, "mean_basin_volumes_Å3": {"Th": 23.6, "Os": 29.9, "I": 44.6}}, "ground_state": {"method": "r²SCAN+rVV10", "program": "our DFT code", "energy_above_hull_meV_per_atom": 0, "magnetic_order": "none"}, "run_times": {"this_property": ["Our DFT code, r²SCAN+rVV10 single point with Bader charges (5 atoms, 675 k-points): 13 s on 4 vCPUs (AMD EPYC)."]}}